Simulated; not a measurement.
{"material": "P-62m Pd₂Ge(10-11) on R-3m AgScO₂(01-12)", "family": "metals on semiconductors and insulators", "design": {"substrate": "AgScO2", "film": "Pd2Ge", "fit": 1}, "method": "One abrupt interface between two stoichiometric slabs in vacuum, at 0 K, with the film strained to the substrate. Indices are on the axes of each space group's standard setting. Each crystal was relaxed beforehand in r²SCAN+rVV10 in VASP. The learned potential PET-MAD ranked its faces and endings, and with D3 chose the arrangement, and but for magnetic metals and some other magnets set the film's thinning and inner displacements and each slab's far face, which DFT holds as they are. r²SCAN+rVV10 in our DFT code (PAW, 480 eV, dipole correction) relaxed up to 6 Å on each side of the interface, and the same atoms of each slab alone, for up to three pairs of endings. The values are those of the pair with the highest work of separation less the cost of its two cuts, which is the potential's less what the bare slabs gain in DFT. Band edges are those of the unstrained bulk crystals in HSE06, plus any spin–orbit shift from r²SCAN in VASP, lined up by the atoms' potentials in each slab's middle, and followed to the interface along any field there.", "check_against_measurements": {"summary": "The barriers were compared with published measurements on 249 pairs, whatever face was measured and with a pair's two barriers related by its measured gap, and were 0.45 eV off for electrons and 0.53 for holes (root mean square), with the largest misses on wide gaps. Their differences between two substrates under one metal beat predicting none, though for electrons only narrowly without the gaps of over 5 eV, but those between two metals on one substrate didn't: they were 0.44 eV off against 0.38, though 70% of those measured at 0.2 eV or more had the right sign. The works were compared with those of 62 pairs, mostly from liquid drops on ceramics or glass and then raised by 28% (the median by which the solid metals' calculated surface energies exceed their liquids' measured surface tensions), and were 0.76 J/m² too high on average, most of all on nitrides, SiC and diamond, and their differences were worse than predicting none (1.04 against 0.54 J/m²). The dipole is unchecked. Where two metals' barriers were calculated to differ by 0.65 eV or more, the measured difference was typically a third of that, so a ranking of metals is the calculation's, and may not hold in real contacts. The 25 electron barriers that were calculated at 0.6 eV or less, with 1.5 eV or more for holes, were 0.5 eV too low on average. About a fifth of the library was added after this comparison: most of its magnets, ordered alloys and semimetals, every crystal of over 24 atoms, and those with Pr, Nd or a noble gas. Eleven electron barriers with those metals, seven of them Cr's, were then 0.77 eV off, or 0.43 without Cr on BN, which was 2.2 eV too low. Three more were stopped unfinished.", "properties": {"electron barrier": {"bar": "missed, with an error in a change of substrate of 0.63 eV, against a bar of 0.40 and 1.31 for predicting no change", "least_change_taken_as_resolved": "0.65 eV"}, "hole barrier": {"bar": "missed, with an error in a change of substrate of 0.80 eV, against a bar of 0.40 and 1.71 for predicting no change", "least_change_taken_as_resolved": "0.8 eV"}}, "failed": {"a barrier's change between two metals on one substrate": "an error of 0.44 eV, against a bar of 0.40 and 0.38 for predicting no change", "work of separation": "an error in a change of 1.04 J/m², against a bar of 0.45 and 0.54 for predicting no change"}}, "known_limit": "Against measurements of liquid metals on crystals with a gap, this method's works of separation did worse than predicting no change. They are those of ideal, clean faces, and can be many times the measured ones, above all on diamond, SiC and nitrides. Our DFT code often warns that a k-mesh, which is shifted off Γ, lacks the crystal's symmetry. For 107 bulk crystals with that warning, the HSE06 gaps were within 0.1 eV of VASP's. Its effect on the slabs is untested.", "warnings": ["Nothing tests how far the two crystals would react in time, or whether this interface could be grown. Other faces, endings or oxygen contents can give very different values."], "caution": "Some of these results are doubtful; see the notes after them.", "substrate": {"formula": "AgScO2", "space_group": "R-3m", "lattice_lengths_A": [3.199, 3.199, 18.572], "face": "(01-12)", "cells_in_the_ending": 1, "outer_planes_before_relaxing": "O, AgSc at 0.6 Å, O at 1.2 Å, O at 2.7 Å", "on_the_relaxed_bare_face": "each element's outermost atom lies at a depth of 0.0 Å for O, 0.6 Å for Sc and 0.6 Å for Ag", "hse06_gap_eV": 3.52, "r2scan_rvv10_gap_without_spin_orbit_coupling_eV": 2.52, "spin_orbit_coupling_included": true, "bare_ionisation_energy_eV": 6.1, "bare_electron_affinity_eV": 2.58}, "film": {"formula": "Pd2Ge", "space_group": "P-62m", "lattice_lengths_A": [6.668, 6.668, 3.485], "face": "(10-11)", "cells_in_the_ending": 1, "outer_planes_before_relaxing": "Pd, PdGe at 0.6 Å, PdGe at 1.2 Å, PdGe at 1.8 Å", "on_the_relaxed_bare_face": "each element's outermost atom lies at a depth of 0.0 Å for Pd and 0.5 Å for Ge", "note": "The lattice lengths are the unstrained crystal's, and the bare levels the strained film's.", "bare_work_function_eV": 4.57}, "fit": "1 cell of Pd₂Ge(10-11) on 2 of AgScO₂(01-12), with [1-210] along [2-1-10], in 41.3 Å² and 92 atoms; the film is strained by −4.0% and −4.2% in the plane and +6.2% along its normal", "values": {"electron_barrier_eV": 1.12, "hole_barrier_eV": 2.41, "work_of_separation_J_per_m2": 1.35, "shortest_distance_across_A": 1.87, "interface_dipole_eV": 0.88}, "standard_errors": {}, "definitions": {"electron_barrier_eV": "The substrate's conduction edge less the Fermi level.", "hole_barrier_eV": "The Fermi level less the substrate's valence edge.", "work_of_separation_J_per_m2": "The energy to part the interface into two relaxed slabs, with the film still strained.", "shortest_distance_across_A": "The shortest distance between an atom of the substrate and one of the film.", "interface_dipole_eV": "How far joining raises the film's levels against the substrate's, from where a common vacuum level puts them."}, "search": ["the learned potential PET-MAD, with D3's dispersion, relaxed 48 placings of 3 pairs of endings, and has a work of separation of 1.42 J/m² for this one", "AgScO₂ ends, before relaxing and in one cell of its face, in O, AgSc at 0.6 Å, O at 1.2 Å, O at 2.7 Å", "Pd₂Ge ends, before relaxing and in one cell of its face, in Pd, PdGe at 0.6 Å, PdGe at 1.2 Å, PdGe at 1.8 Å"], "other_endings": ["in the same DFT with Pd₂Ge ending in Pd, Pd at 0.3 Å, PdGe at 0.9 Å, PdGe at 1.5 Å, which ranks 0.12 J/m² behind: electron barrier 1.49 eV, hole barrier 2.03 eV, dipole +0.52 eV and work of separation 1.22 J/m², with a bare work function of 4.58 eV for Pd₂Ge and Pd–O nearest across (its joined cell's furthest atom, of Pd, moved 0.46 Å)", "in the same DFT with Pd₂Ge ending in PdGe, PdGe at 0.7 Å, PdGe at 1.3 Å, Pd at 1.9 Å, which ranks 0.15 J/m² behind: electron barrier 1.55 eV, hole barrier 1.97 eV, dipole +0.40 eV and work of separation 1.21 J/m², with a bare work function of 4.53 eV for Pd₂Ge and Ge–O nearest across (its joined cell's furthest atom, of Ag, moved 2.21 Å; less sure, for a rearranged joined cell and the start of a reaction or of mixing)"], "bonding": "shortest distance across 1.87 Å (Ge–O, the film's atom first); contacts within 1.17 times their covalent radii and 0.7 Å of both atoms' shortest: Ge–O 2.4 per nm² at 1.87 Å, Pd–O 2.4 per nm² at 2.24 Å, Pd–Ag 9.7 per nm² at 2.69–2.98 Å, Ge–Ag 2.4 per nm² at 2.98 Å, Ge–Sc 2.4 per nm² at 3.27 Å, Pd–Sc 4.8 per nm² at 3.29–3.30 Å", "structure": {"cell_A": [[-6.399, 0.0, 0.0], [-3.199, -6.46, 0.0], [0.0, 0.0, 44.8]], "symbols": "O Ag Sc O O Ag Sc O O Ag Sc O O Ag Sc O O Ag Sc O O Ag Sc O O Ag Sc O O Ag Sc O O Ag Sc O O Ag Sc O O Ag Sc O O Ag Sc O O Ag Sc O O Ag Sc O Pd Pd Pd Ge Pd Ge Ge Pd Pd Pd Pd Pd Ge Pd Ge Ge Pd Pd Pd Pd Pd Ge Pd Ge Ge Pd Pd Pd Pd Pd Ge Pd Ge Ge Pd Pd", "substrate_atoms": 56, "positions_from_the_learned_potential_A": [[-3.2, -2.84, 7.19], [-3.2, -4.81, 7.77], [-4.8, -1.78, 7.78], [-3.2, -0.38, 8.22], [-4.8, -1.99, 9.8], [-4.8, -3.97, 10.38], [-3.2, -0.7, 10.3], [-4.8, -5.96, 10.91], [-3.2, -1.19, 12.37], [-3.2, -3.17, 12.96], [-4.8, -6.4, 12.96], [-3.2, -5.15, 13.55], [-4.8, -0.4, 15.03], [-4.8, -2.38, 15.62], [-3.2, -5.61, 15.62], [-4.8, -4.36, 16.21], [-6.4, -6.06, 17.68], [-3.2, -1.58, 18.27], [-4.8, -4.81, 18.27], [-3.2, -3.56, 18.86], [-4.8, -5.23, 20.35], [-4.8, -0.77, 20.89], [-3.2, -3.99, 20.9], [-4.79, -2.74, 21.53], [-6.37, -4.42, 23.01], [-6.4, -6.38, 23.77], [-4.82, -3.16, 23.53], [-3.14, -2.0, 24.34], [-6.4, -2.84, 7.19], [-6.4, -4.81, 7.77], [-1.6, -1.78, 7.78], [-6.4, -0.38, 8.22], [-1.6, -1.99, 9.8], [-8.0, -3.97, 10.38], [-6.4, -0.7, 10.3], [-8.0, -5.96, 10.91], [-6.4, -1.19, 12.37], [-6.4, -3.17, 12.96], [-8.0, -6.4, 12.96], [-6.4, -5.15, 13.55], [-1.6, -0.4, 15.03], [-1.6, -2.38, 15.62], [-6.4, -5.61, 15.62], [-8.0, -4.36, 16.21], [-3.2, -6.06, 17.68], [-6.4, -1.58, 18.27], [-8.0, -4.81, 18.27], [-6.4, -3.56, 18.86], [-7.99, -5.23, 20.35], [-1.62, -0.78, 20.89], [-6.4, -4.01, 20.9], [-1.61, -2.76, 21.54], [-3.22, -4.38, 22.98], [-3.3, -6.41, 23.29], [-7.97, -3.19, 23.53], [-6.42, -1.91, 23.89], [-5.59, -4.19, 37.61], [-5.15, -1.48, 37.19], [-3.09, -5.43, 36.96], [-7.1, -5.79, 36.74], [-7.71, -3.42, 35.96], [-3.82, -3.3, 36.2], [-0.67, -0.88, 35.74], [-3.01, -1.14, 35.36], [-5.13, -5.14, 34.86], [-5.53, -2.36, 34.54], [-8.35, -6.04, 34.3], [-3.06, -3.54, 33.76], [-7.07, -3.88, 33.47], [-1.32, -1.4, 33.0], [-3.89, -1.38, 32.99], [-3.88, -5.39, 32.49], [-6.25, -5.72, 32.18], [-5.16, -3.19, 31.72], [-5.57, -0.45, 31.41], [-8.38, -4.16, 31.11], [-3.05, -1.64, 30.61], [-7.08, -2.03, 30.39], [-4.54, -5.98, 29.78], [-7.1, -5.97, 29.79], [-3.91, -3.45, 29.3], [-6.26, -3.85, 28.97], [-5.32, -1.27, 28.65], [-8.76, -4.95, 28.29], [-1.88, -2.23, 27.93], [-6.39, -6.3, 27.31], [-0.75, -0.05, 27.23], [-4.57, -4.18, 26.63], [-7.09, -4.01, 26.53], [-3.62, -1.98, 26.17], [-6.05, -1.87, 26.06], [-8.58, -5.64, 25.62]], "relaxed_positions_A": [[-3.2, -2.84, 7.19], [-3.2, -4.81, 7.77], [-4.8, -1.78, 7.78], [-3.2, -0.38, 8.22], [-4.8, -1.99, 9.8], [-4.8, -3.97, 10.38], [-3.2, -0.7, 10.3], [-4.8, -5.96, 10.91], [-3.2, -1.19, 12.37], [-3.2, -3.17, 12.96], [-4.8, -6.4, 12.96], [-3.2, -5.15, 13.55], [-4.8, -0.4, 15.03], [-4.8, -2.38, 15.62], [-3.2, -5.61, 15.62], [-4.8, -4.36, 16.21], [-6.4, -6.06, 17.68], [-3.2, -1.58, 18.27], [-4.8, -4.81, 18.27], [-3.2, -3.56, 18.86], [-4.79, -5.28, 20.33], [-4.81, -0.8, 20.86], [-3.19, -4.02, 20.9], [-4.78, -2.77, 21.49], [-6.35, -4.44, 22.99], [-6.03, -5.97, 24.64], [-4.8, -3.14, 23.51], [-3.13, -2.04, 24.33], [-6.4, -2.84, 7.19], [-6.4, -4.81, 7.77], [-1.6, -1.78, 7.78], [-6.4, -0.38, 8.22], [-1.6, -1.99, 9.8], [-8.0, -3.97, 10.38], [-6.4, -0.7, 10.3], [-8.0, -5.96, 10.91], [-6.4, -1.19, 12.37], [-6.4, -3.17, 12.96], [-8.0, -6.4, 12.96], [-6.4, -5.15, 13.55], [-1.6, -0.4, 15.03], [-1.6, -2.38, 15.62], [-6.4, -5.61, 15.62], [-8.0, -4.36, 16.21], [-3.2, -6.06, 17.68], [-6.4, -1.58, 18.27], [-8.0, -4.81, 18.27], [-6.4, -3.56, 18.86], [-7.99, -5.27, 20.33], [-1.59, -0.82, 20.87], [-6.39, -4.07, 20.95], [-1.6, -2.79, 21.52], [-3.21, -4.41, 22.95], [-3.3, -6.42, 23.34], [-7.96, -3.22, 23.54], [-6.41, -1.92, 23.86], [-5.67, -4.25, 37.64], [-5.23, -1.54, 37.23], [-3.17, -5.49, 37.0], [-7.18, -5.85, 36.77], [-7.8, -3.48, 35.99], [-3.9, -3.36, 36.24], [-0.75, -0.94, 35.78], [-3.1, -1.2, 35.39], [-5.21, -5.2, 34.89], [-5.61, -2.42, 34.58], [-8.44, -6.1, 34.34], [-3.15, -3.59, 33.79], [-7.16, -3.94, 33.51], [-1.4, -1.46, 33.03], [-3.98, -1.44, 33.03], [-3.97, -5.45, 32.52], [-6.33, -5.78, 32.22], [-5.25, -3.25, 31.76], [-5.65, -0.51, 31.44], [-8.43, -4.22, 31.16], [-3.14, -1.71, 30.64], [-7.16, -2.08, 30.43], [-4.64, -6.06, 29.81], [-7.19, -6.05, 29.83], [-4.01, -3.55, 29.41], [-6.35, -3.92, 29.03], [-5.36, -1.35, 28.67], [-8.86, -5.0, 28.36], [-1.94, -2.27, 27.95], [-6.48, -6.37, 27.34], [-0.83, -0.1, 27.29], [-4.64, -4.22, 26.62], [-7.14, -4.02, 26.6], [-3.63, -2.03, 26.13], [-6.08, -1.86, 26.07], [-8.69, -5.59, 25.69]], "largest_force_eV_per_A": 0.078}, "notes_on_the_results": {"warnings": ["The joined cell has rearranged, moving an atom of Ag in AgScO₂ by 1.2 Å, and another search could end elsewhere."]}, "run_times": ["structure search with the learned potential PET-MAD and D3 (92 atoms): 170 s on 16 vCPUs (AMD EPYC).", "r²SCAN+rVV10 potentials and edges of a bulk crystal in our DFT code (4 atoms): 5 s on 16 vCPUs (AMD EPYC).", "HSE06 band edges of a bulk crystal in our DFT code (4 atoms): 9 s on 16 vCPUs (AMD EPYC).", "r²SCAN+rVV10 relaxation of a slab in our DFT code, 7 runs (36 to 92 atoms): 83 to 2,869 s each on 16 vCPUs (AMD EPYC, Intel Xeon).", "r²SCAN+rVV10 single point of a slab in our DFT code, 7 runs (36 to 92 atoms): 92 to 692 s each on 16 vCPUs (Intel Xeon)."]}